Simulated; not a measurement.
{"formula": "Cs4Al2S5", "space_group": "P-1", "property": "Bader charges", "method": {"name": "r²SCAN+rVV10, with Bader's analysis of the density", "program": "our DFT code", "known_error": "In our tests on over 100 crystals, our DFT code's and VASP's mean charges of an element differed by 0.01 e in the median, and by about 0.3 e at most, in perchlorates, where our DFT code's match a calculation with all the electrons."}, "notes": ["Sites are numbered by element in the order of the structure's list, and are given only where an element's atoms differ by 0.05 e or more.", "A Bader charge is not an oxidation state: in a salt it's usually smaller, and in an alloy it also counts how the atoms share the space.", "Our own script averages the atoms' charges, and gives any maximum of the density on a bond between two like atoms of a non-metal or metalloid to those atoms.", "The remaining notes are on the crystal's structure and ground state.", "The gap in r²SCAN+rVV10 is typically 20 to 30% too narrow, by our tests."], "values": {"mean_charges_e": {"Cs": 0.8, "Al": 2.34, "S": -1.58}, "charges_of_unlike_sites_e": {"S1": -1.59, "S2": -1.54, "S3": -1.6, "S4": -1.61, "S5": -1.54}, "mean_basin_volumes_Å3": {"Cs": 38.2, "Al": 5.2, "S": 37.9}}, "structure": {"cell": {"a": 7.593, "b": 8.999, "c": 10.73, "alpha": 77.48, "beta": 85.97, "gamma": 80.38}, "sites": [["Cs", "2i", 0.0546, 0.1064, 0.2525], ["Cs", "2i", 0.2184, 0.5737, 0.3717], ["Cs", "2i", 0.4027, 0.7935, 0.9903], ["Cs", "2i", 0.4178, 0.8245, 0.5908], ["Al", "2i", 0.0921, 0.4137, 0.9031], ["Al", "2i", 0.2699, 0.2261, 0.7139], ["S", "2i", 0.0936, 0.1667, 0.8978], ["S", "2i", 0.1502, 0.1947, 0.5406], ["S", "2i", 0.1913, 0.455, 0.0852], ["S", "2i", 0.2577, 0.4853, 0.7247], ["S", "2i", 0.4562, 0.9038, 0.263]], "relaxed_in": "r²SCAN+rVV10", "starting_structure": "a guess, made by putting other elements into another crystal's structure, and relaxing or resizing it with learned potentials"}, "ground_state": {"method": "r²SCAN+rVV10", "program": "our DFT code", "energy_above_hull_meV_per_atom": 0, "magnetic_order": "none"}, "run_times": {"this_property": ["Our DFT code, r²SCAN+rVV10 single point with Bader charges (22 atoms, 60 k-points): 21 s on 16 vCPUs (AMD EPYC)."]}}